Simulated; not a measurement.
{"material": "P-3m1 CaI₂(0001) on P-3m1 Nd₂O₃(0001)", "family": "junctions of semiconductors and insulators", "design": {"substrate": "Nd2O3", "film": "CaI2", "fit": 1}, "method": "One abrupt interface between two stoichiometric slabs in vacuum, at 0 K, with the film strained to the substrate. Indices are on the axes of each space group's standard setting. Each crystal was relaxed beforehand in r²SCAN+rVV10 in VASP. The learned potential PET-MAD ranked its faces and endings, and with D3 chose the arrangement, and but for magnetic metals and some other magnets set the film's thinning and inner displacements and each slab's far face, which DFT holds as they are. r²SCAN+rVV10 in our DFT code (PAW, 480 eV, dipole correction) relaxed up to 6 Å on each side of the interface, and the same atoms of each slab alone, for up to three pairs of endings. The values are those of the pair with the highest work of separation less the cost of its two cuts, which is the potential's less what the bare slabs gain in DFT. Band edges are those of the unstrained bulk crystals in HSE06, plus any spin–orbit shift from r²SCAN in VASP, lined up by the atoms' potentials in each slab's middle, and followed to the interface along any field there.", "check_against_measurements": {"summary": "The valence offsets were compared with published measurements on 103 pairs, whatever face was measured, and the conduction offsets on 40, many of them derived from measured gaps. They were 0.91 and 0.93 eV off (root mean square). Half of the valence offsets were within 0.38 eV, but 19 missed by over 1 eV, and the worst by 3.9 eV. Sorted afterwards, those with a face that is said to be made neutral by a partly filled plane, or with a warning of a field, did no better than predicting no change, and those with a gap of over 6 eV were about 1.2 eV off. The work and the dipole are unchecked. About a fifth of the library was added after this comparison: most of its magnets, ordered alloys and semimetals, every crystal of over 24 atoms, and those with Pr, Nd or a noble gas.", "properties": {"valence offset": {"bar": "missed, with a mean error in a change of 0.92 eV, against a bar of 0.35 and 1.76 for predicting no change", "least_change_taken_as_resolved": "0.95 eV"}, "conduction offset": {"bar": "missed, with a mean error in a change of 0.70 eV, against a bar of 0.35 and 1.42 for predicting no change", "least_change_taken_as_resolved": "0.95 eV"}}}, "warnings": ["The 4f electrons of Nd are held in the core, as for a trivalent atom, by pslibrary's PAW files with an added f projector that was set by agreement with VASP.", "In real Nd₂O₃, 4f levels can lie inside this gap, which may then be narrower by half an eV or more, and neither code has them.", "Nothing tests how far the two crystals would react in time, or whether this interface could be grown. Other faces, endings or oxygen contents can give very different values."], "substrate": {"formula": "Nd2O3", "space_group": "P-3m1", "lattice_lengths_A": [3.841, 3.841, 5.984], "face": "(0001)", "cells_in_the_ending": 1, "outer_planes_before_relaxing": "O, Nd at 0.6 Å, O at 2.1 Å", "on_the_relaxed_bare_face": "each element's outermost atom lies at a depth of 0.0 Å for O and 0.6 Å for Nd", "hse06_gap_eV": 5.27, "r2scan_rvv10_gap_without_spin_orbit_coupling_eV": 4.22, "spin_orbit_coupling_included": true, "bare_ionisation_energy_eV": 6.73, "bare_electron_affinity_eV": 1.46}, "film": {"formula": "CaI2", "space_group": "P-3m1", "lattice_lengths_A": [4.473, 4.473, 6.988], "face": "(0001)", "cells_in_the_ending": 1, "outer_planes_before_relaxing": "I, Ca at 1.8 Å", "on_the_relaxed_bare_face": "each element's outermost atom lies at a depth of 0.0 Å for I and 1.8 Å for Ca", "note": "The lattice lengths are the unstrained crystal's, and the bare levels the strained film's.", "hse06_gap_eV": 4.28, "r2scan_rvv10_gap_without_spin_orbit_coupling_eV": 3.91, "spin_orbit_coupling_included": true, "bare_ionisation_energy_eV": 6.77, "bare_electron_affinity_eV": 2.5}, "fit": "3 cells of CaI₂(0001) on 4 of Nd₂O₃(0001), with [01-10] along [11-20], in 51.1 Å² and 107 atoms; the film is strained by −0.8% and −0.8% in the plane and +0.9% along its normal", "values": {"valence_offset_eV": -0.31, "conduction_offset_eV": -1.31, "work_of_separation_J_per_m2": 0.23, "shortest_distance_across_A": 3.43, "interface_dipole_eV": -0.27, "alignment": "staggered (type II), with the lower conduction edge in CaI₂ and the higher valence edge in Nd₂O₃"}, "standard_errors": {}, "definitions": {"valence_offset_eV": "The film's valence edge less the substrate's.", "conduction_offset_eV": "The film's conduction edge less the substrate's.", "work_of_separation_J_per_m2": "The energy to part the interface into two relaxed slabs, with the film still strained.", "shortest_distance_across_A": "The shortest distance between an atom of the substrate and one of the film.", "interface_dipole_eV": "How far joining raises the film's levels against the substrate's, from where a common vacuum level puts them."}, "search": ["the learned potential PET-MAD, with D3's dispersion, relaxed 32 placings, and has a work of separation of 0.31 J/m² for this one", "Nd₂O₃ ends, before relaxing and in one cell of its face, in O, Nd at 0.6 Å, O at 2.1 Å", "CaI₂ ends, before relaxing and in one cell of its face, in I, Ca at 1.8 Å", "the potential has no spin, and was given La in place of Nd"], "other_endings": [], "bonding": "shortest distance across 3.43 Å (I–O, the film's atom first); contacts within 1.17 times their covalent radii and 0.7 Å of both atoms' shortest: I–Nd 2.0 per nm² at 3.94 Å", "structure": {"cell_A": [[7.682, 0.0, 0.0], [-3.841, 6.653, 0.0], [0.0, 0.0, 57.6]], "symbols": "O Nd O Nd O O Nd O Nd O O Nd O Nd O O Nd O Nd O O Nd O Nd O O Nd O Nd O O Nd O Nd O O Nd O Nd O O Nd O Nd O O Nd O Nd O O Nd O Nd O O Nd O Nd O O Nd O Nd O O Nd O Nd O O Nd O Nd O O Nd O Nd O I Ca I I Ca I I Ca I I Ca I I Ca I I Ca I I Ca I I Ca I I Ca I", "substrate_atoms": 80, "positions_from_the_learned_potential_A": [[-0.0, 2.22, 7.06], [1.92, 1.11, 7.74], [0.0, 0.01, 9.31], [-0.0, 2.22, 10.84], [1.92, 1.11, 11.54], [-0.0, 2.22, 13.35], [1.92, 1.11, 13.99], [0.0, 0.0, 15.47], [-0.0, 2.22, 16.94], [1.92, 1.11, 17.59], [-0.0, 2.22, 19.33], [1.92, 1.11, 19.97], [0.0, 0.0, 21.45], [-0.0, 2.22, 22.93], [1.92, 1.11, 23.57], [-0.0, 2.22, 25.37], [1.91, 1.11, 26.08], [0.02, 0.01, 27.58], [0.02, 2.23, 29.18], [1.93, 1.09, 29.84], [-1.92, 5.54, 7.06], [-0.0, 4.43, 7.74], [-1.92, 3.33, 9.31], [-1.92, 5.54, 10.84], [0.0, 4.44, 11.54], [-1.92, 5.54, 13.35], [-0.0, 4.44, 13.99], [-1.92, 3.33, 15.47], [-1.92, 5.54, 16.94], [-0.0, 4.44, 17.59], [-1.92, 5.54, 19.33], [-0.0, 4.44, 19.97], [-1.92, 3.33, 21.45], [-1.92, 5.54, 22.93], [-0.0, 4.44, 23.57], [-1.92, 5.54, 25.37], [-0.0, 4.43, 26.08], [-1.91, 3.34, 27.58], [-1.94, 5.54, 29.18], [-0.01, 4.46, 29.83], [3.84, 2.22, 7.06], [5.76, 1.11, 7.74], [3.84, 0.01, 9.31], [3.84, 2.22, 10.84], [5.76, 1.11, 11.54], [3.84, 2.22, 13.35], [5.76, 1.11, 13.99], [-0.0, 6.65, 15.47], [3.84, 2.22, 16.94], [5.76, 1.11, 17.59], [3.84, 2.22, 19.33], [5.76, 1.11, 19.97], [-0.0, 6.65, 21.45], [3.84, 2.22, 22.93], [5.76, 1.11, 23.57], [3.84, 2.22, 25.38], [5.76, 1.11, 26.08], [3.85, 0.01, 27.59], [3.84, 2.21, 29.16], [5.79, 1.12, 29.79], [1.92, 5.54, 7.06], [3.84, 4.43, 7.74], [1.92, 3.33, 9.31], [1.92, 5.54, 10.84], [3.84, 4.44, 11.54], [1.92, 5.54, 13.35], [3.84, 4.44, 13.99], [1.92, 3.33, 15.47], [1.92, 5.54, 16.94], [3.84, 4.44, 17.59], [1.92, 5.54, 19.33], [3.84, 4.44, 19.97], [1.92, 3.33, 21.45], [1.92, 5.54, 22.93], [3.84, 4.44, 23.57], [1.93, 5.54, 25.38], [3.84, 4.43, 26.08], [1.9, 3.32, 27.59], [1.91, 5.56, 29.16], [3.81, 4.41, 29.77], [7.19, 0.57, 50.54], [2.07, 0.57, 48.76], [4.63, 5.01, 46.96], [7.19, 0.57, 43.52], [2.07, 0.57, 41.72], [4.63, 5.01, 39.93], [7.18, 0.57, 36.51], [2.08, 0.57, 34.77], [4.67, 5.03, 32.95], [3.35, 2.79, 50.54], [5.91, 2.78, 48.76], [4.63, 0.57, 46.96], [3.35, 2.79, 43.52], [5.91, 2.79, 41.72], [4.63, 0.57, 39.93], [3.35, 2.81, 36.5], [5.92, 2.79, 34.74], [4.6, 0.57, 32.92], [-0.49, 5.0, 50.54], [2.07, 5.0, 48.76], [0.79, 2.79, 46.96], [-0.49, 5.01, 43.52], [2.07, 5.01, 41.72], [0.79, 2.79, 39.93], [-0.47, 5.0, 36.51], [2.07, 5.02, 34.73], [0.79, 2.77, 32.92]], "relaxed_positions_A": [[-0.0, 2.22, 7.06], [1.92, 1.11, 7.74], [0.0, 0.01, 9.31], [-0.0, 2.22, 10.84], [1.92, 1.11, 11.54], [0.0, 2.22, 13.35], [1.92, 1.11, 13.99], [0.0, 0.0, 15.47], [0.0, 2.22, 16.94], [1.92, 1.11, 17.59], [0.0, 2.22, 19.33], [1.92, 1.11, 19.97], [0.0, 0.0, 21.45], [0.0, 2.22, 22.93], [1.92, 1.11, 23.57], [-0.0, 2.22, 25.31], [1.92, 1.11, 25.96], [0.02, 0.01, 27.43], [0.02, 2.23, 28.96], [1.93, 1.1, 29.6], [-1.92, 5.54, 7.06], [-0.0, 4.43, 7.74], [-1.92, 3.33, 9.31], [-1.92, 5.54, 10.84], [0.0, 4.44, 11.54], [-1.92, 5.54, 13.35], [0.0, 4.44, 13.99], [-1.92, 3.33, 15.47], [-1.92, 5.54, 16.94], [0.0, 4.44, 17.59], [-1.92, 5.54, 19.33], [0.0, 4.44, 19.97], [-1.92, 3.33, 21.45], [-1.92, 5.54, 22.93], [0.0, 4.44, 23.57], [-1.92, 5.54, 25.31], [-0.0, 4.43, 25.96], [-1.91, 3.33, 27.43], [-1.93, 5.54, 28.95], [-0.0, 4.45, 29.59], [3.84, 2.22, 7.06], [5.76, 1.11, 7.74], [3.84, 0.01, 9.31], [3.84, 2.22, 10.84], [5.76, 1.11, 11.54], [3.84, 2.22, 13.35], [5.76, 1.11, 13.99], [0.0, 6.65, 15.47], [3.84, 2.22, 16.94], [5.76, 1.11, 17.59], [3.84, 2.22, 19.33], [5.76, 1.11, 19.97], [0.0, 6.65, 21.45], [3.84, 2.22, 22.93], [5.76, 1.11, 23.57], [3.84, 2.22, 25.32], [5.77, 1.11, 25.96], [3.83, -0.0, 27.44], [3.84, 2.2, 28.93], [5.78, 1.11, 29.55], [1.92, 5.54, 7.06], [3.84, 4.43, 7.74], [1.92, 3.33, 9.31], [1.92, 5.54, 10.84], [3.84, 4.44, 11.54], [1.92, 5.54, 13.35], [3.84, 4.44, 13.99], [1.92, 3.33, 15.47], [1.92, 5.54, 16.94], [3.84, 4.44, 17.59], [1.92, 5.54, 19.33], [3.84, 4.44, 19.97], [1.92, 3.33, 21.45], [1.92, 5.54, 22.93], [3.84, 4.44, 23.57], [1.92, 5.54, 25.33], [3.85, 4.44, 25.97], [1.9, 3.31, 27.44], [1.91, 5.55, 28.93], [3.82, 4.42, 29.54], [7.2, 0.57, 50.43], [2.07, 0.57, 48.65], [4.63, 5.01, 46.85], [7.2, 0.58, 43.4], [2.07, 0.58, 41.61], [4.63, 5.01, 39.82], [7.18, 0.57, 36.37], [2.08, 0.57, 34.61], [4.66, 5.03, 32.8], [3.35, 2.79, 50.43], [5.91, 2.79, 48.65], [4.63, 0.58, 46.85], [3.35, 2.79, 43.4], [5.91, 2.79, 41.61], [4.63, 0.58, 39.82], [3.36, 2.81, 36.37], [5.92, 2.79, 34.58], [4.61, 0.57, 32.79], [-0.49, 5.01, 50.43], [2.07, 5.01, 48.65], [0.79, 2.79, 46.85], [-0.49, 5.01, 43.4], [2.07, 5.01, 41.61], [0.79, 2.79, 39.82], [-0.48, 5.0, 36.38], [2.07, 5.01, 34.57], [0.79, 2.78, 32.78]], "largest_force_eV_per_A": 0.066}, "run_times": ["structure search with the learned potential PET-MAD and D3 (107 atoms): 213 s on 16 vCPUs (AMD EPYC).", "r²SCAN+rVV10 potentials and edges of a bulk crystal in our DFT code, 2 runs (3 to 5 atoms): 3 to 8 s each on 16 vCPUs (AMD EPYC).", "HSE06 band edges of a bulk crystal in our DFT code (5 atoms): 29 s on 16 vCPUs (AMD EPYC).", "HSE06 band edges of a bulk crystal in our DFT code (3 atoms): 5 s on 16 vCPUs (AMD EPYC).", "r²SCAN+rVV10 relaxation of a slab in our DFT code, 3 runs (27 to 107 atoms): 86 to 4,373 s each on 16 vCPUs (Intel Xeon).", "r²SCAN+rVV10 single point of a slab in our DFT code, 3 runs (27 to 107 atoms): 55 to 664 s each on 16 vCPUs (Intel Xeon)."]}